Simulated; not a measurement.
{"film": "amorphous Ga₂O₃", "defect": "two H in an oxygen vacancy", "series": "Pairs of H in oxygen vacancies in amorphous Ga₂O₃, from site to site", "method": "Plane-wave PAW DFT in our DFT code, at the one k-point (¼, ¼, ¼) and at the film's own fixed lattice. r²SCAN found the structures, with the middle of a smooth cutoff at 330 eV in the searches and then at 540 eV. HSE06, DD-PBE0 and HISS are single points at those structures, at 510 eV. DD-PBE0 has 1/ε∞ = 0.307 of exact exchange, by the film's calculated ε∞, and HISS is a double range-separated hybrid. An even number of electrons was relaxed without spin, and then tested for a lower magnetic state in r²SCAN, but in the hybrids only at saddles with a narrow gap. \"HSE06, relaxed\" is no single point, but has each structure converged again in HSE06. At each charge DFT relaxed starting structures about the site, and for a full shell that stayed there a learned potential proposed more. The lowest form at the site was taken, which needn't be the lowest in the cell. Where hops were searched, it then settled, step by step, into any lower minimum that it reaches with its electrons kept, either over less than 0.2 eV or, if that minimum is no hop away, by a way no higher than its lowest hop. Values are for the settled form unless they say otherwise. At charge 0 only forms with both H on metals were searched, and others may lie lower. At +2, which was searched less widely, the pair is H₂, or one H on metal with a hydroxyl near it. A hop moves an O or H by over 1.5 Å to another site, or changes what an H is bonded to. It keeps any trapped electrons at every minimum and saddle on its way, and in r²SCAN has a barrier back of at least 0.15 eV. Its barrier is r²SCAN's highest saddle over the start, with no zero-point energy or correction for images. Where it has several, those within 0.1 eV of that one were tested too, and some lower ones, as where its prefactor is large. Its rate adds the waiting time over any of them that lengthens the wait by a quarter or more in some method. An untested one may still be the slowest. A rate is along that one way, and counts no time in any minimum but the start. A hop's end may fall further. A single hop may be undone, so these aren't the activation energies of diffusion. Climbing-image nudged elastic bands (NEBs) ran towards the likeliest neighbouring minima. A saddle was sought at each hump, and any that converged was relaxed down both sides, until saddles, or NEBs with no hump, joined the two ends, or a few rounds had run. The lowest hops found are given, with each sort of end in turn. Rates are from harmonic transition-state theory with quantum modes and no thermal expansion, times Skodje and Truhlar's tunnelling factor for a parabolic barrier. A prefactor is one saddle's rate divided by exp(−barrier/kT), so it includes the zero-point energy, which the barrier leaves out. Every method's rate has r²SCAN's prefactor, in which any other mode within 15 cm⁻¹ of zero counts as 15. The modes are the whole cell's, at the lower cutoff. Structures and charges are r²SCAN's. In, Ga and Zn count as bonded to O within 2.65, 2.35 and 2.5 Å, and to H within 2.45, 2.2 and 2.25. A bond to O is broken or made if it passes that by 0.15 Å on both sides. Coordinates are in Å from the O, the vacant site, the H or the middle of two H.", "film's_making": "The film is modelled by 8 cubic, periodic and stoichiometric cells of 180 atoms, with no surface and no hydrogen of their own. A learned potential cooled each from a melt, at 10 K/ps from 1,900 to 700 K, at no pressure. r²SCAN relaxed the cells to zero pressure, though a cube keeps a shear stress of about 1 GPa, and aged them: it put a vacancy (neutral, and +2) or a proton at each O, or a hydride beside each metal atom, relaxed, undid that and relaxed again, and kept any form that was over 0.04 eV lower with no O–O or metal–metal bond. A wider search can still find lower ones. A sputtered or ALD film isn't made so, and its structure may differ.", "known_errors": "At 34 sites r²SCAN's search was repeated with twice the effort and another seed. Of their 50 lowest barriers, 37 stayed within 0.05 eV. The rest moved by a median of 24%, and three several-fold, mostly as the defect began in another form. At the full cutoff and with opposite finite differences, 12 hops' r²SCAN prefactors moved by 0.08 of a decade (root mean square; 20%), but the harmonic approximation itself wasn't tested. Converged again in cells eight times as large, in r²SCAN at the lower cutoff, 61 barriers moved by 0.10 eV (root mean square; 12% of their mean), and most where the defect rearranges the film widely. Nine more had saddles whose filled level lay over r²SCAN's conduction edge or within 0.3 eV of it, and at least four of those ionised. Even with their electrons kept at the defect, the nine fell by 25% on average (17% in HSE06 at those structures), and two by over 75%. At the same structures, 31 r²SCAN barriers differed in VASP by 0.05 eV (root mean square; 6%). Against the RPA at the same structures, 36 barriers of defects with H were on average 12% lower in r²SCAN, and 7 to 8% in HSE06 and DD-PBE0, while HISS's scattered by 12%. For 24 of bare vacancies, the root mean square difference was 5% in HSE06 and DD-PBE0, 10% in r²SCAN and 14% in HISS.", "lab_check": "We found no measured barrier or rate that is known to be this defect's, so these values are unchecked. Models of films' anneals and transistors' drift that were built on like calculations have missed their tests against measurements.", "cell": {"atoms": "Ga72 O108", "side_Å": 12.96, "film's_density_g/cm³": 5.26}, "site": "cell 8, site 156 (Ga3), an O that was chosen at random, apart from its cell's others", "charges": [{"charge": "0", "start": {"vacant_O_site_in_the_perfect_film": {"its_metals_(and_how_many_O_each_has)": "Ga at 1.90 Å (4 O), Ga at 1.90 Å (4 O), Ga at 1.98 Å (5 O)", "Bader_charge_e": -1.35, "electron's_potential_energy_over_the_mean_at_O_eV": -0.13}, "hydrogen_is": "two H on metals", "hydrogen": [{"nearest_O_Å": 2.56, "its_metals": "Ga at 1.59 Å (3 O)", "other_H_Å": 2.436, "Bader_charge_e": -0.45}, {"nearest_O_Å": 2.445, "its_metals": "Ga at 1.52 Å (3 O)", "other_H_Å": 2.436, "Bader_charge_e": -0.4}]}, "search": "91 relaxations at neighbouring places, 35 NEBs and 37 saddles", "ionising": "It can give electrons to the conduction band, as it becomes one H on metal and a hydroxyl. In r²SCAN the lowest such way found has its top 2.17 eV over the start. That is only an upper bound, and has no rate, since the band lies well over its true edge at this k-point.", "hops": [{"hop": "H moves among the metals", "saddles_on_the_way": 1, "H_moves_Å": [0.62, 2.98], "film's_change": {"furthest_move": "O by 1.52 Å", "move_over_0.5_Å": "1 O", "bonds_broken": "1 Ga–O", "bonds_made": "2 Ga–O"}, "saddle": {"its_unstable_mode_moves_most": "H", "hydrogen": [{"nearest_O_Å": 2.531, "its_metals": "Ga at 1.62 Å (3 O), Ga at 2.17 Å (4 O)", "other_H_Å": 3.749, "Bader_charge_e": -0.46}, {"nearest_O_Å": 2.329, "its_metals": "Ga at 1.58 Å (3 O), Ga at 1.78 Å (4 O)", "other_H_Å": 3.749, "Bader_charge_e": -0.45}], "atoms_within_3.5_Å_of_the_moving_H_xyz": "H 0.00 0.00 0.00; Ga -1.12 0.88 -0.68; Ga 1.06 0.02 1.44; O -0.28 -1.25 1.94; O -1.74 -0.71 -1.42; O 0.80 1.81 1.38; O 0.06 2.12 -1.39; O 1.87 -1.62 0.60; Ga -0.27 -1.72 -2.08; O 1.59 -1.36 -2.11; Ga 1.29 2.76 -0.11; Ga 0.43 -2.81 1.17; O -0.06 -3.05 -0.63; O -2.67 1.82 -0.58", "imaginary_wavenumber_cm⁻¹": 76}, "end": {"hydrogen_is": "two H on metals", "hydrogen": [{"nearest_O_Å": 2.472, "its_metals": "Ga at 1.67 Å (4 O), Ga at 2.02 Å (4 O)", "other_H_Å": 4.255, "Bader_charge_e": -0.5}, {"nearest_O_Å": 2.457, "its_metals": "Ga at 1.57 Å (4 O)", "other_H_Å": 4.255, "Bader_charge_e": -0.42}]}, "end_over_the_start_eV": {"r²SCAN": -0.38, "HSE06": -0.33, "DD-PBE0": -0.3, "HISS": -0.22, "HSE06, relaxed": -0.33}, "barrier_eV": {"r²SCAN": 0.53, "HSE06": 0.55, "DD-PBE0": 0.58, "HISS": 0.68, "HSE06, relaxed": 0.55}, "barrier's_range_across_methods": {"eV": 0.15, "percent_of_their_mean": 26}, "zero-point_change_eV": -0.02, "rates": {"100 °C": {"prefactor_THz": 11.0, "log10_of_the_rate_per_second": {"r²SCAN": 5.9, "HSE06": 5.5, "DD-PBE0": 5.3, "HISS": 3.9, "HSE06, relaxed": 5.6}, "range_in_decades": 2.1, "H's_rate_over_D's": 1.1}, "250 °C": {"prefactor_THz": 10.0, "log10_of_the_rate_per_second": {"r²SCAN": 8.0, "HSE06": 7.7, "DD-PBE0": 7.5, "HISS": 6.5, "HSE06, relaxed": 7.7}, "range_in_decades": 1.5, "H's_rate_over_D's": 1.1}, "400 °C": {"prefactor_THz": 9.9, "log10_of_the_rate_per_second": {"r²SCAN": 9.1, "HSE06": 8.8, "DD-PBE0": 8.7, "HISS": 7.9, "HSE06, relaxed": 8.9}, "range_in_decades": 1.1, "H's_rate_over_D's": 1.1}}}, {"hop": "from two H on metals to one H on metal and a hydroxyl", "saddles_on_the_way": 1, "H_moves_Å": [1.9, 0.15], "film's_change": {"furthest_move": "Ga by 0.22 Å"}, "saddle": {"its_unstable_mode_moves_most": "H", "hydrogen": [{"nearest_O_Å": 1.237, "next_O_Å": 2.7, "between_those_O_Å": 3.4, "nearest_O's_metals": "Ga at 1.80 Å (4 O), Ga at 1.90 Å (5 O)", "other_H_Å": 2.084, "Bader_charge_e": 0.22}, {"nearest_O_Å": 2.376, "its_metals": "Ga at 1.50 Å (3 O)", "other_H_Å": 2.084, "Bader_charge_e": -0.39}], "atoms_within_3.5_Å_of_the_moving_H_xyz": "H 0.00 0.00 0.00; O 0.89 -0.13 -0.84; Ga -1.56 0.28 0.87; H -1.43 -1.07 -1.07; Ga 1.16 -1.89 -0.58; O 0.20 2.24 1.49; Ga 1.19 1.02 -2.34; O -2.33 1.68 -0.19; O -0.33 -2.99 -0.22; Ga -1.54 -0.76 -2.54; O 1.56 -0.56 2.70; Ga 1.43 1.31 2.51; O -2.83 -1.34 0.91; Ga 0.56 3.23 0.01; O 2.87 1.05 1.27; O 2.65 -1.99 0.48; O -0.22 0.30 -3.37; O 1.11 2.75 -1.69; O -2.18 1.01 2.49", "imaginary_wavenumber_cm⁻¹": 1072}, "end": {"hydrogen_is": "one H on metal and a hydroxyl", "hydrogen": [{"nearest_O_Å": 0.988, "next_O_Å": 2.62, "between_those_O_Å": 3.39, "nearest_O's_metals": "Ga at 1.85 Å (4 O), Ga at 1.96 Å (5 O)", "other_H_Å": 2.135, "Bader_charge_e": 0.54}, {"nearest_O_Å": 2.393, "its_metals": "Ga at 1.52 Å (3 O)", "other_H_Å": 2.135, "Bader_charge_e": -0.4}], "trapped_electrons": {"of_the_highest_filled_level": "Ga with 3 O has 29% (and gains 0.97 e), Ga with 4 O has 6% (and gains 0.16 e)", "closest_of_those_metals": "Ga–Ga at 3.51 Å, against 3.58 in the perfect film"}}, "end_over_the_start_eV": {"r²SCAN": 0.93, "HSE06": 0.89, "DD-PBE0": 0.97, "HISS": 1.14, "HSE06, relaxed": 0.89}, "barrier_eV": {"r²SCAN": 1.12, "HSE06": 1.13, "DD-PBE0": 1.2, "HISS": 1.3, "HSE06, relaxed": 1.14}, "barrier's_range_across_methods": {"eV": 0.18, "percent_of_their_mean": 15}, "zero-point_change_eV": -0.07, "rates": {"100 °C": {"prefactor_THz": 100.0, "log10_of_the_rate_per_second": {"r²SCAN": -1.1, "HSE06": -1.3, "DD-PBE0": -2.2, "HISS": -3.5, "HSE06, relaxed": -1.3}, "range_in_decades": 2.4, "H's_rate_over_D's": 2.5}, "250 °C": {"prefactor_THz": 51.0, "log10_of_the_rate_per_second": {"r²SCAN": 2.9, "HSE06": 2.8, "DD-PBE0": 2.2, "HISS": 1.2, "HSE06, relaxed": 2.8}, "range_in_decades": 1.7, "H's_rate_over_D's": 1.9}, "400 °C": {"prefactor_THz": 38.0, "log10_of_the_rate_per_second": {"r²SCAN": 5.2, "HSE06": 5.1, "DD-PBE0": 4.6, "HISS": 3.9, "HSE06, relaxed": 5.1}, "range_in_decades": 1.3, "H's_rate_over_D's": 1.7}}}, {"hop": "from two H on metals to H₂", "saddles_on_the_way": 2, "H_moves_Å": [1.93, 3.36], "film's_change": {"furthest_move": "Ga by 1.24 Å", "move_over_0.5_Å": "2 Ga and 3 O", "bonds_broken": "3 Ga–O", "bonds_made": "3 Ga–O"}, "saddle": {"its_unstable_mode_moves_most": "H", "hydrogen": [{"nearest_O_Å": 2.276, "its_metals": "Ga at 1.71 Å (4 O), Ga at 2.06 Å (5 O)", "other_H_Å": 0.934, "Bader_charge_e": -0.34}, {"nearest_O_Å": 2.553, "its_metals": "Ga at 1.89 Å (3 O), Ga at 1.92 Å (3 O)", "other_H_Å": 0.934, "Bader_charge_e": -0.1}], "atoms_within_3.5_Å_of_the_moving_H_xyz": "H 0.00 0.00 0.00; H -0.21 -0.08 0.91; Ga -1.32 1.02 -0.88; Ga 0.81 -0.49 -1.68; Ga 0.90 -1.15 1.65; O -1.72 1.73 0.76; O 2.16 0.26 1.36; O -0.41 -2.42 0.75; O -2.42 -0.57 -0.94; Ga -1.49 -2.18 -0.77; Ga -1.27 0.85 2.40; O 2.54 -0.95 -1.11; O 0.63 2.85 -0.27; Ga 1.89 2.08 0.87; O -0.13 -2.13 -2.04; O 0.23 2.19 2.27; O -0.11 -0.59 3.12; O 0.69 0.39 -3.25; O -2.57 -0.57 2.28", "imaginary_wavenumber_cm⁻¹": 319}, "end": {"hydrogen_is": "H₂", "hydrogen": [{"nearest_O_Å": 1.995, "its_metals": "Ga at 2.08 Å (5 O)", "other_H_Å": 0.754, "Bader_charge_e": 0.08}, {"nearest_O_Å": 2.259, "its_metals": "Ga at 2.04 Å (4 O), Ga at 2.05 Å (3 O)", "other_H_Å": 0.754, "Bader_charge_e": -0.15}], "trapped_electrons": {"of_the_highest_filled_level": "Ga with 3 O has 21% (and gains 0.67 e), Ga with 3 O has 17% (and gains 0.55 e)", "closest_of_those_metals": "Ga–Ga at 2.54 Å, against 3.22 in the perfect film"}}, "end_over_the_start_eV": {"r²SCAN": 1.3, "HSE06": 1.26, "DD-PBE0": 1.26, "HISS": 1.34, "HSE06, relaxed": 1.25}, "barrier_eV": {"r²SCAN": 1.51, "HSE06": 1.56, "DD-PBE0": 1.61, "HISS": 1.76, "HSE06, relaxed": 1.56}, "barrier's_range_across_methods": {"eV": 0.24, "percent_of_their_mean": 15}, "zero-point_change_eV": 0.01, "rates": {"100 °C": {"prefactor_THz": 4.2, "log10_of_the_rate_per_second": {"r²SCAN": -7.8, "HSE06": -8.4, "DD-PBE0": -9.1, "HISS": -11.1, "HSE06, relaxed": -8.4}, "range_in_decades": 3.3, "H's_rate_over_D's": 1.1}, "250 °C": {"prefactor_THz": 4.4, "log10_of_the_rate_per_second": {"r²SCAN": -1.9, "HSE06": -2.4, "DD-PBE0": -2.9, "HISS": -4.3, "HSE06, relaxed": -2.4}, "range_in_decades": 2.4, "H's_rate_over_D's": 1.1}, "400 °C": {"prefactor_THz": 4.4, "log10_of_the_rate_per_second": {"r²SCAN": 1.3, "HSE06": 1.0, "DD-PBE0": 0.6, "HISS": -0.5, "HSE06, relaxed": 1.0}, "range_in_decades": 1.8, "H's_rate_over_D's": 1.2}}}], "notes": ["It also shifts to and from a neighbouring place, over less than 0.2 eV and with too low a barrier back to count as a hop."]}], "note_on_the_runs": "A run of rough relaxations has up to four, with the time of all and the steps of the longest.", "run_times": ["rough r²SCAN relaxations of a search, in our DFT code, 24 runs (181 atoms): 273 to 986 s each on 8 vCPUs (AMD EPYC).", "rough r²SCAN bands, with their saddles and descents, in our DFT code, 35 runs (181 atoms): 143 to 3,430 s each on 8 vCPUs (AMD EPYC, Intel Xeon).", "r²SCAN saddle search and single point, in our DFT code, 4 runs (181 atoms): 268 to 1,349 s each on 8 vCPUs (AMD EPYC).", "single points in HSE06, DD-PBE0, HISS, with the search for lower states, in our DFT code, 6 runs (181 atoms): 36 to 40 s each on one H200.", "HSE06 saddle search and single point, in our DFT code, 3 runs (181 atoms): 25 to 30 s each on one H200.", "r²SCAN relaxation and single point, in our DFT code, 3 runs (181 atoms): 370 to 603 s each on 8 vCPUs (AMD EPYC, Intel Xeon).", "HSE06 relaxation and single point, in our DFT code, 3 runs (181 atoms): 19 to 20 s each on one H200.", "the whole cell's rough r²SCAN force constants, by finite differences, in our DFT code, 4 runs (181 atoms): 163 to 201 s each on one H200."]}